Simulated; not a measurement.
{"reaction": "SiH2I2 + CF3 → SiHI2 + CHF3", "what": "Abstraction in the gas: CF3 takes H from Si.", "about": "One reaction of two uncharged molecules in the gas. The first is a precursor for atomic layer or chemical vapour deposition, a fragment of one or the product of its earlier exchanges, and the other a co-reactant, etchant, by-product or radical that it may meet. Such reactions run where doses overlap, and are only analogues of those on a surface. The reaction was listed by rule, so the same pair may react faster in another way, and its molecules may never have been made. Each is taken as a monomer, though some, such as BH3 and many of Al's, dimerise. Formulas show which atoms are joined, and no multiple bonds.", "method": {"program": "PySCF 2.15.1, in Gaussian basis sets with density fitting. Elements beyond Kr have scalar-relativistic core potentials, and lighter ones no relativity.", "search": "The learned potential OrbMol-v2 searched each molecule's shapes, conformers and spins. It sought the path from random guesses with the bonds half made, and by drawing the free molecules together, and followed each saddle down on both sides. Isomers of one complex are taken to interconvert freely.", "structures": "The lowest few forms of each molecule and the lowest path's saddles were relaxed in ωB97X-D3(BJ), in def2-TZVP with def2-SVP on C and H. So were that path's intermediates, and the reactants' complex and the deepest one where the potential binds them by over 34 kJ/mol, in one whole spin. That functional also gave the harmonic vibrations (by finite differences), the dipoles, the Mayer bond orders and the Hirshfeld charges, whose free atoms are spherical, spin-restricted Hartree–Fock ones.", "energies": "Single points on those structures in def2-TZVPD, with no counterpoise correction. ωB97M-V is the main method, and each molecule has the spin that is lowest in it. Open shells are unrestricted, and so is a singlet saddle, pair's complex or molecule with a partly filled d shell, where ωB97X-D3(BJ) finds that lower. Those states were tested for stability only in that functional, from which the others start. The d⁰ molecules of Cr, Ru and Os were tested too, unless a doubt says otherwise, but are taken as open shells only where all four functionals prefer that by 8 kJ/mol or more, since exact exchange favours it. Other singlet molecules are restricted and untested. r²SCAN has no exact exchange, and usually puts barriers too low. Spin–orbit coupling is left out, but for the levels of free O, OH and halogen atoms, which are from separate first-order PBE0 runs in our DFT code.", "CCSD(T)": "On restricted Hartree–Fock orbitals with a frozen core, in def2-TZVPP, plus MP2's change on going to def2-QZVPP. It isn't extrapolated to a complete basis. Transition metals' outer s and p shells, and the d shells of Ga to Br and In to I, are correlated in these valence bases with no counterpoise correction, which overbinds their saddles and complexes (by up to 26 kJ/mol, or 39%, in a few tests in MP2).", "thermal_terms": "Ideal gases at 1 bar, of rigid rotors with unscaled harmonic vibrations, each in one conformer. The entropy of modes under about 100 cm⁻¹ is damped by Grimme's formula. All the methods share these terms.", "rates": "Transition-state theory from the free reactants over each saddle, with Eckart's tunnelling. That is in series with their meeting, as hard spheres 5 Å across, and with the products' parting, by detailed balance with such a meeting (or for a single product, with its falling apart at kT/h). They're forward rates, in the limit of high pressure, with any complex in a steady state. An error of 10 kJ/mol changes one eightfold at 300 °C. The shared entropies' error can be tenfold too, and isn't in the spread."}, "known_errors": ["Against measurements on small molecules, ωB97M-V missed three of our five marks. Its reaction enthalpies are off by 7 kJ/mol on average (8%) in 27 cases with no transition metal, which passed, and by 20 (24%) in 14 with one, which missed. Its 16 rates of abstraction are off threefold on average, which passed. Its 12 other rates are off twentyfold, and their changes between like cases by 106%, which missed. The worst are its only two of transition metals: Ti(NMe2)4 with NH3 is ten million times too slow, for no known reason, and Fe(CO)4 with H2, which changes spin, 20,000 times too fast. Its 20 activation energies are off by 7 kJ/mol (42%), which missed. In that order CCSD(T), which lacks that Ti case, is off by 6%, 16%, elevenfold, eightfold and 21%. Four more cases have no calculated rate. Nearly all the rates are of silanes and germanes, and none is of Mo, W, Ru, Rh or Ir, nor of an exchange between centres, a silylation, an addition to an oxo or a transfer of O.", "In 47 random cases with a rate, most of them small, a separate search from other random starts gave one over ten times higher in 1 (2%), by 300,000 times, and over ten times lower in 2.", "DFT refines only the potential's lowest saddle for a stage, unless that fails. "], "molecules": {"SiH2I2": {"spin": "singlet", "reacting_bonds": ["Si–H 1.48 Å, order 0.94"], "charges_e": ["Si +0.24"], "dipole_D": 0.84, "symmetry_number": 2}, "CF3": {"spin": "doublet", "dipole_D": 0.29, "symmetry_number": 3}, "SiHI2": {"spin": "doublet", "dipole_D": 0.62, "symmetry_number": 1}, "CHF3": {"spin": "singlet", "reacting_bonds": ["C–H 1.10 Å, order 0.99"], "charges_e": ["C +0.21"], "dipole_D": 1.66, "symmetry_number": 3}}, "reaction_enthalpy_at_298_K_kJ_mol": {"ωB97M-V": -78.4, "PW6B95-D3(BJ)": -81.5, "PBE0-D3(BJ)": -80.9, "r²SCAN-D4": -76.0, "CCSD(T)": -81.0, "range": "5.5 kJ/mol, 7% of their mean size", "signs": "agree"}, "of_which_zero_point_kJ_mol": 10.5, "reaction_entropy_at_298_K_J_mol_K": 4.3, "ωB97M-V_reaction_free_energy_at_1_bar_kJ_mol": {"100 °C": -79.9, "200 °C": -80.2, "300 °C": -80.3, "400 °C": -80.4}, "paths": [{"whole_spin": "doublet", "tries": 240, "path": "The lowest found. A lower one may exist.", "stages": [{"saddle_between": "the reactants' complex and the products' complex, by descents in DFT", "imaginary_mode_cm-1": "839i", "enthalpy_over_the_free_reactants_at_298_K_kJ_mol": {"ωB97M-V": 11.8, "PW6B95-D3(BJ)": 5.5, "PBE0-D3(BJ)": 0.0, "r²SCAN-D4": -1.8, "CCSD(T)": 16.7, "range": "18.5 kJ/mol, of values near zero", "signs": "too near zero to tell"}, "of_which_zero_point_kJ_mol": -7.3, "entropy_at_298_K_J_mol_K": -135.1, "parting": ["Si–H 1.58 Å, order 0.71"], "forming": ["C–H 1.63 Å, order 0.27"], "charge_on_the_first_reactants_atoms_e": 0.01, "spin_on_them": 0.33, "structure_Å": "I 0.00 0.00 0.00; Si 0.65 0.11 -2.31; H 0.33 -1.18 -2.97; H -0.14 1.31 -2.98; I 3.00 0.56 -2.55; F -0.87 2.46 -4.96; C -0.89 2.59 -3.64; F -2.14 2.63 -3.19; F -0.24 3.69 -3.27"}]}], "rates": {"°C": [100, 200, 300, 400], "log10_rate_constant_cm3_per_molecule_and_s": {"ωB97M-V": [-15.1, -14.8, -14.5, -14.3], "PW6B95-D3(BJ)": [-14.3, -14.1, -14.0, -13.8], "PBE0-D3(BJ)": [-13.6, -13.6, -13.5, -13.5], "r²SCAN-D4": [-13.4, -13.4, -13.4, -13.3], "CCSD(T)": [-15.8, -15.3, -15.0, -14.7], "range": [2.4, 1.9, 1.6, 1.4]}, "ωB97M-V_log10_chance_per_collision": [-5.6, -5.3, -5.1, -4.9], "ωB97M-V_limited_at_300_°C_by": "a saddle", "ωB97M-V_tunnelling_factor_at_the_highest_saddle": [1.5, 1.3, 1.2, 1.1]}, "run_times": ["search over shapes, conformers and spins, with the learned potential OrbMol-v2, 4 runs (4 to 5 atoms): 11 to 13 s each on 4 vCPUs (AMD EPYC, Intel Xeon).", "ωB97X-D3(BJ) relaxations and vibrations, and single points in four functionals, in PySCF, 4 runs (4 to 5 atoms): 54 to 191 s each on 4 vCPUs (AMD EPYC).", "search for a reaction's path, with the learned potential OrbMol-v2, 2 runs (9 atoms): 232 to 246 s each on 16 vCPUs (AMD EPYC).", "ωB97X-D3(BJ) saddle search and vibrations, and single points in four functionals, in PySCF (9 atoms): 3,175 s on 8 vCPUs (Intel Xeon).", "CCSD(T) in a triple-zeta basis, and MP2 in that and a quadruple-zeta one, in PySCF (9 atoms): 13,383 s on 32 vCPUs (AMD EPYC).", "CCSD(T) in a triple-zeta basis, and MP2 in that and a quadruple-zeta one, in PySCF, 2 runs (4 to 5 atoms): 122 to 454 s each on 8 vCPUs (AMD EPYC).", "CCSD(T) in a triple-zeta basis, and MP2 in that and a quadruple-zeta one, in PySCF, 2 runs (4 to 5 atoms): 69 to 154 s each on 4 vCPUs (AMD EPYC)."]}